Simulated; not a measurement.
{"material": "Fm-3m Co₂FeAl(111) on Fm-3m CaF₂(111)", "family": "metals on semiconductors and insulators", "design": {"substrate": "CaF2", "film": "Co2FeAl", "fit": 1}, "method": "One abrupt interface between two stoichiometric slabs in vacuum, at 0 K, with the film strained to the substrate. Indices are on the axes of each space group's standard setting. Each crystal was relaxed beforehand in r²SCAN+rVV10 in VASP. The learned potential PET-MAD ranked its faces and endings, and with D3 chose the arrangement, and but for magnetic metals and some other magnets set the film's thinning and inner displacements and each slab's far face, which DFT holds as they are. r²SCAN+rVV10 in our DFT code (PAW, 480 eV, dipole correction) relaxed up to 6 Å on each side of the interface, and the same atoms of each slab alone, for up to three pairs of endings. The values are those of the pair with the highest work of separation less the cost of its two cuts, which is the potential's less what the bare slabs gain in DFT. Band edges are those of the unstrained bulk crystals in HSE06, plus any spin–orbit shift from r²SCAN in VASP, lined up by the atoms' potentials in each slab's middle, and followed to the interface along any field there.", "check_against_measurements": {"summary": "The barriers were compared with published measurements on 249 pairs, whatever face was measured and with a pair's two barriers related by its measured gap, and were 0.45 eV off for electrons and 0.53 for holes (root mean square), with the largest misses on wide gaps. Their differences between two substrates under one metal beat predicting none, though for electrons only narrowly without the gaps of over 5 eV, but those between two metals on one substrate didn't: they were 0.44 eV off against 0.38, though 70% of those measured at 0.2 eV or more had the right sign. The works were compared with those of 62 pairs, mostly from liquid drops on ceramics or glass and then raised by 28% (the median by which the solid metals' calculated surface energies exceed their liquids' measured surface tensions), and were 0.76 J/m² too high on average, most of all on nitrides, SiC and diamond, and their differences were worse than predicting none (1.04 against 0.54 J/m²). The dipole is unchecked. Where two metals' barriers were calculated to differ by 0.65 eV or more, the measured difference was typically a third of that, so a ranking of metals is the calculation's, and may not hold in real contacts. The 25 electron barriers that were calculated at 0.6 eV or less, with 1.5 eV or more for holes, were 0.5 eV too low on average. About a fifth of the library was added after this comparison: most of its magnets, ordered alloys and semimetals, every crystal of over 24 atoms, and those with Pr, Nd or a noble gas. Eleven electron barriers with those metals, seven of them Cr's, were then 0.77 eV off, or 0.43 without Cr on BN, which was 2.2 eV too low. Three more were stopped unfinished.", "properties": {"electron barrier": {"bar": "missed, with an error in a change of substrate of 0.63 eV, against a bar of 0.40 and 1.31 for predicting no change", "least_change_taken_as_resolved": "0.65 eV"}, "hole barrier": {"bar": "missed, with an error in a change of substrate of 0.80 eV, against a bar of 0.40 and 1.71 for predicting no change", "least_change_taken_as_resolved": "0.8 eV"}}, "failed": {"a barrier's change between two metals on one substrate": "an error of 0.44 eV, against a bar of 0.40 and 0.38 for predicting no change", "work of separation": "an error in a change of 1.04 J/m², against a bar of 0.45 and 0.54 for predicting no change"}}, "known_limit": "Against measurements of liquid metals on crystals with a gap, this method's works of separation did worse than predicting no change. They are those of ideal, clean faces, and can be many times the measured ones, above all on diamond, SiC and nitrides. Our DFT code often warns that a k-mesh, which is shifted off Γ, lacks the crystal's symmetry. For 107 bulk crystals with that warning, the HSE06 gaps were within 0.1 eV of VASP's. Its effect on the slabs is untested.", "warnings": ["Nothing tests how far the two crystals would react in time, or whether this interface could be grown. Other faces, endings or oxygen contents can give very different values."], "substrate": {"formula": "CaF2", "space_group": "Fm-3m", "lattice_lengths_A": [5.427, 5.427, 5.427], "face": "(111)", "cells_in_the_ending": 1, "outer_planes_before_relaxing": "F, Ca at 0.8 Å, F at 1.6 Å", "on_the_relaxed_bare_face": "each element's outermost atom lies at a depth of 0.0 Å for F and 0.8 Å for Ca", "hse06_gap_eV": 9.49, "r2scan_rvv10_gap_without_spin_orbit_coupling_eV": 7.94, "spin_orbit_coupling_included": false, "bare_ionisation_energy_eV": 9.65, "bare_electron_affinity_eV": 0.16}, "film": {"formula": "Co2FeAl", "space_group": "Fm-3m", "lattice_lengths_A": [5.644, 5.644, 5.644], "face": "(111)", "cells_in_the_ending": 1, "outer_planes_before_relaxing": "Al, Co at 0.8 Å, Fe at 1.6 Å, Co at 2.4 Å", "on_the_relaxed_bare_face": "each element's outermost atom lies at a depth of 0.0 Å for Al, 0.9 Å for Co and 1.5 Å for Fe", "note": "The lattice lengths are the unstrained crystal's, and the bare levels the strained film's.", "bare_work_function_eV": 4.22}, "fit": "1 cell of Co₂FeAl(111) on 1 of CaF₂(111), with [1-10] along [10-1], in 12.8 Å² and 34 atoms; the film is strained by −3.8% and −3.8% in the plane and +4.2% along its normal", "values": {"electron_barrier_eV": 2.23, "hole_barrier_eV": 7.27, "work_of_separation_J_per_m2": 1.21, "shortest_distance_across_A": 1.91, "interface_dipole_eV": 1.83}, "standard_errors": {}, "definitions": {"electron_barrier_eV": "The substrate's conduction edge less the Fermi level.", "hole_barrier_eV": "The Fermi level less the substrate's valence edge.", "work_of_separation_J_per_m2": "The energy to part the interface into two relaxed slabs, with the film still strained.", "shortest_distance_across_A": "The shortest distance between an atom of the substrate and one of the film.", "interface_dipole_eV": "How far joining raises the film's levels against the substrate's, from where a common vacuum level puts them."}, "search": ["the learned potential PET-MAD, with D3's dispersion, relaxed 48 placings of 3 pairs of endings, and has a work of separation of 1.77 J/m² for this one", "CaF₂ ends, before relaxing and in one cell of its face, in F, Ca at 0.8 Å, F at 1.6 Å", "Co₂FeAl ends, before relaxing and in one cell of its face, in Al, Co at 0.8 Å, Fe at 1.6 Å, Co at 2.4 Å", "the potential has no spin, and was given Ni in place of Co and Cr in place of Fe", "in the search, ferromagnetic Co₂FeAl kept its bulk's structure throughout"], "other_endings": ["in the same DFT with Co₂FeAl ending in Co, Fe at 0.8 Å, Co at 1.6 Å, Al at 2.4 Å, which ranks 0.17 J/m² behind: electron barrier 2.77 eV, hole barrier 6.72 eV, dipole +1.03 eV and work of separation 1.08 J/m², with a bare work function of 3.96 eV for Co₂FeAl and Co–F nearest across (its joined cell's furthest atom, of Fe, moved 0.14 Å)", "in the same DFT with Co₂FeAl ending in Fe, Co at 0.8 Å, Al at 1.6 Å, Co at 2.4 Å, which ranks 0.33 J/m² behind: electron barrier 2.76 eV, hole barrier 6.73 eV, dipole +1.27 eV and work of separation 1.23 J/m², with a bare work function of 4.19 eV for Co₂FeAl and Fe–F nearest across (its joined cell's furthest atom, of Fe, moved 0.18 Å)"], "bonding": "shortest distance across 1.91 Å (Al–F, the film's atom first); contacts within 1.17 times their covalent radii and 0.7 Å of both atoms' shortest: Al–F 7.8 per nm² at 1.91 Å, Co–Ca 7.8 per nm² at 3.45 Å", "structure": {"cell_A": [[3.837, 0.0, 0.0], [-1.919, 3.323, 0.0], [0.0, 0.0, 46.08]], "symbols": "F Ca F F Ca F F Ca F F Ca F F Ca F F Ca F Co Fe Co Al Co Fe Co Al Co Fe Co Al Co Fe Co Al", "substrate_atoms": 18, "positions_from_the_learned_potential_A": [[0.0, 0.0, 7.09], [1.92, 1.11, 7.9], [0.0, 2.22, 8.69], [1.92, 1.11, 10.23], [-0.0, 2.21, 11.02], [1.92, 3.32, 11.8], [0.0, 2.22, 13.37], [0.0, 0.0, 14.16], [1.92, 1.11, 14.94], [0.0, 0.0, 16.51], [1.92, 1.11, 17.29], [0.0, 2.22, 18.07], [1.92, 1.11, 19.7], [0.0, 2.22, 20.38], [0.01, 0.01, 21.27], [0.01, 2.22, 22.87], [0.01, 0.01, 23.54], [1.92, 1.11, 24.38], [1.94, 1.11, 38.99], [0.02, 2.22, 38.14], [0.02, 0.01, 37.29], [1.94, 1.11, 36.44], [0.02, 2.22, 35.59], [0.02, 0.01, 34.75], [1.94, 1.11, 33.9], [0.02, 2.22, 33.05], [0.02, 0.01, 32.2], [1.94, 1.11, 31.35], [0.02, 2.22, 30.5], [0.02, 0.01, 29.65], [1.94, 1.11, 28.8], [0.02, 2.22, 27.95], [0.02, 0.01, 27.1], [1.94, 1.11, 26.26]], "relaxed_positions_A": [[0.0, 0.0, 7.09], [1.92, 1.11, 7.9], [0.0, 2.22, 8.69], [1.92, 1.11, 10.23], [-0.0, 2.21, 11.02], [1.92, 3.32, 11.8], [0.0, 2.22, 13.37], [0.0, 0.0, 14.16], [1.92, 1.11, 14.94], [0.0, 0.0, 16.51], [1.92, 1.11, 17.29], [0.0, 2.22, 18.07], [1.92, 1.11, 19.65], [0.0, 2.22, 20.43], [0.0, 0.0, 21.21], [0.0, 2.22, 22.78], [0.01, 0.0, 23.57], [1.92, 1.11, 24.25], [1.93, 1.11, 38.67], [0.01, 2.22, 37.82], [0.01, 0.0, 36.97], [1.93, 1.11, 36.12], [0.01, 2.22, 35.27], [0.01, 0.0, 34.42], [1.93, 1.11, 33.58], [0.01, 2.22, 32.73], [0.01, 0.0, 31.88], [1.92, 1.11, 31.05], [0.01, 2.22, 30.23], [0.01, 0.0, 29.41], [1.92, 1.11, 28.6], [0.0, 2.22, 27.61], [0.01, 0.0, 27.02], [1.92, 1.11, 26.15]], "largest_force_eV_per_A": 0.055}, "run_times": ["structure search with the learned potential PET-MAD and D3 (34 atoms): 105 s on 16 vCPUs (AMD EPYC).", "r²SCAN+rVV10 potentials and edges of a bulk crystal in our DFT code (3 atoms): 9 s on 16 vCPUs (Intel Xeon).", "HSE06 band edges of a bulk crystal in our DFT code (3 atoms): 5 s on 16 vCPUs (Intel Xeon).", "r²SCAN+rVV10 relaxation of a slab in our DFT code, 7 runs (16 to 34 atoms): 24 to 545 s each on 16 vCPUs (AMD EPYC, Intel Xeon).", "r²SCAN+rVV10 single point of a slab in our DFT code, 7 runs (16 to 34 atoms): 12 to 244 s each on 16 vCPUs (AMD EPYC)."]}